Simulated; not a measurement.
{"material": "amorphous Si₇₀Al₃₀ oxide", "family": "silicate, aluminate and oxynitride glasses", "design": {"Al": 30, "Mg": 0, "Sr": 0, "La": 0, "Y": 0, "Sc": 0, "Ta": 0, "Ti": 0, "nitrogen": 0}, "nominal_atomic_percent": {"Si": 24.56, "Al": 10.53, "O": 64.91}, "method": "One small cell of this glass, which a learned potential quenched from the melt. r²SCAN in the DFT code relaxed the atoms without spin, in a cell whose volume the potential had set, and HSE06 was run on the result. A gap lies between a cell's highest filled and lowest empty levels at Γ, so tail and defect states count. The formation energy is from the elements' crystals and O₂ and N₂ molecules, with no correction. The quench is many orders of magnitude faster than any real melt's, and the glass has no hydrogen or pores, so a deposited film may be denser or lighter. This composition may crystallise or unmix when it is really melted.", "check_against_measurements": "None of these values has been checked against measurements.", "atoms_in_the_cell": {"Al": 8, "O": 52, "Si": 20}, "shows_crystalline_order": false, "formation_energy_ev_per_atom": -2.954, "r2scan_gap_ev": 5.03, "hse06_gap_ev": 6.147, "relaxation": {"converged": true, "steps": 6, "energy_change_ev": -0.09, "largest_force_left_ev_per_angstrom": 0.032}, "structure_from_the_learned_potential": {"cubic_cell_side_angstrom": 10.484, "positions_angstrom": {"Al": [[5.777, 8.033, 6.511], [1.35, 2.377, 1.561], [4.132, 9.579, 5.071], [1.205, 8.125, 4.791], [1.375, 2.217, 4.293], [7.212, 2.523, 8.186], [1.271, 5.423, 0.275], [5.227, 5.851, 2.314]], "O": [[7.35, 0.894, 4.253], [9.659, 5.323, 3.302], [2.422, 9.239, 4.047], [9.665, 0.36, 7.426], [8.3, 3.295, 4.163], [2.929, 2.839, 4.684], [8.024, 2.226, 6.5], [8.701, 3.44, 1.566], [0.545, 8.877, 6.196], [5.312, 8.879, 7.96], [7.069, 6.942, 6.715], [9.057, 8.201, 7.844], [8.035, 1.062, 0.529], [3.967, 3.398, 6.995], [2.476, 6.103, 9.807], [4.406, 7.715, 5.398], [6.705, 1.015, 8.79], [8.552, 9.448, 5.534], [0.667, 6.478, 1.437], [6.641, 6.121, 3.375], [8.889, 5.426, 7.931], [8.546, 3.08, 9.399], [4.323, 5.061, 5.029], [4.752, 4.347, 1.524], [0.124, 4.619, 9.775], [7.222, 8.864, 3.271], [6.226, 3.908, 8.15], [10.468, 7.844, 3.633], [2.103, 4.024, 1.088], [3.873, 6.618, 3.036], [5.981, 9.501, 5.469], [3.582, 0.081, 9.278], [3.997, 3.732, 9.559], [0.074, 1.942, 0.469], [1.826, 1.136, 2.897], [4.308, 0.197, 3.694], [10.217, 3.108, 7.555], [0.133, 1.757, 5.381], [0.354, 3.04, 3.03], [3.144, 9.989, 1.375], [6.198, 7.21, 1.32], [3.162, 1.991, 0.761], [6.817, 9.269, 10.355], [4.691, 7.453, 10.019], [3.511, 10.188, 6.586], [4.344, 5.856, 7.988], [7.279, 6.907, 9.363], [5.741, 2.854, 5.102], [8.692, 7.233, 1.859], [2.085, 6.636, 5.052], [5.401, 0.807, 0.589], [2.89, 8.196, 8.288]], "Si": [[9.01, 2.334, 0.408], [6.752, 0.391, 10.264], [10.08, 6.735, 2.572], [3.651, 3.625, 0.623], [3.809, 9.529, 8.011], [3.847, 0.525, 0.311], [3.556, 6.899, 9.0], [7.31, 9.8, 4.593], [6.244, 7.775, 10.23], [4.665, 4.254, 8.17], [9.613, 9.307, 6.765], [7.256, 2.348, 4.934], [9.639, 4.19, 8.63], [8.098, 6.87, 7.941], [9.347, 3.786, 3.028], [7.285, 7.381, 2.601], [2.923, 10.368, 2.953], [3.61, 6.467, 4.618], [4.218, 3.479, 5.392], [9.741, 1.814, 6.701]]}}, "structure_relaxed_by_dft": {"cubic_cell_side_angstrom": 10.484, "positions_angstrom": {"Al": [[5.785, 8.017, 6.496], [1.351, 2.362, 1.551], [4.13, 9.592, 5.078], [1.194, 8.116, 4.8], [1.376, 2.228, 4.295], [7.205, 2.537, 8.184], [1.271, 5.442, 0.306], [5.217, 5.868, 2.283]], "O": [[7.359, 0.881, 4.254], [9.641, 5.336, 3.345], [2.416, 9.233, 4.047], [9.676, 0.359, 7.434], [8.298, 3.279, 4.15], [2.946, 2.826, 4.665], [8.032, 2.22, 6.504], [8.727, 3.471, 1.565], [0.56, 8.889, 6.209], [5.305, 8.857, 7.939], [7.08, 6.93, 6.698], [9.073, 8.186, 7.843], [8.014, 1.1, 0.545], [3.948, 3.424, 6.972], [2.522, 6.083, 9.867], [4.406, 7.712, 5.387], [6.699, 1.033, 8.787], [8.556, 9.432, 5.552], [0.687, 6.465, 1.502], [6.638, 6.096, 3.335], [8.896, 5.431, 7.931], [8.544, 3.095, 9.399], [4.323, 5.06, 4.974], [4.736, 4.369, 1.483], [0.128, 4.644, 9.781], [7.234, 8.818, 3.31], [6.219, 3.913, 8.126], [10.422, 7.852, 3.671], [2.093, 4.005, 1.082], [3.872, 6.651, 3.005], [5.978, 9.516, 5.483], [3.6, 0.041, 9.283], [3.997, 3.688, 9.531], [0.068, 1.931, 0.464], [1.81, 1.128, 2.899], [4.293, 0.218, 3.707], [10.223, 3.109, 7.567], [0.144, 1.753, 5.393], [0.363, 3.065, 3.032], [3.141, 9.987, 1.39], [6.208, 7.239, 1.312], [3.161, 1.977, 0.753], [6.842, 9.288, 10.319], [4.679, 7.504, 10.032], [3.484, 10.181, 6.591], [4.35, 5.858, 8.023], [7.26, 6.908, 9.343], [5.743, 2.845, 5.113], [8.699, 7.204, 1.857], [2.085, 6.632, 5.024], [5.398, 0.794, 0.592], [2.873, 8.166, 8.271]], "Si": [[9.012, 2.357, 0.416], [6.753, 0.408, 10.263], [10.073, 6.741, 2.603], [3.635, 3.625, 0.594], [3.802, 9.497, 8.002], [3.842, 0.499, 0.315], [3.556, 6.905, 9.022], [7.313, 9.781, 4.609], [6.244, 7.795, 10.222], [4.652, 4.26, 8.16], [9.627, 9.298, 6.772], [7.262, 2.336, 4.936], [9.649, 4.2, 8.641], [8.094, 6.873, 7.935], [9.351, 3.808, 3.037], [7.293, 7.364, 2.59], [2.916, 10.359, 2.965], [3.606, 6.478, 4.584], [4.216, 3.501, 5.379], [9.759, 1.806, 6.711]]}}, "run_times": ["a learned potential's quench at 7 K/ps in LAMMPS, 4 melts to a run, 4 runs (399 atoms): 3,683 to 3,754 s each on 4 vCPUs (AMD EPYC).", "a learned potential's quench of 6 small cells in LAMMPS (80 atoms): 181 s on 4 vCPUs (AMD EPYC).", "r²SCAN relaxation, 6 runs (77 to 80 atoms): 15 to 82 s each on 16 vCPUs (AMD EPYC, Intel Xeon).", "r²SCAN single point, 6 runs (77 to 80 atoms): 7 to 23 s each on 16 vCPUs (Intel Xeon).", "HSE06 single point, 6 runs (77 to 80 atoms): 16 to 37 s each on 16 vCPUs (Intel Xeon)."]}